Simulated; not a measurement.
{"material": "Fm-3m ThN(100) on R3m GeTe(11-20)", "family": "metals on semiconductors and insulators", "design": {"substrate": "GeTe", "film": "ThN", "fit": 1}, "method": "One abrupt interface between two stoichiometric slabs in vacuum, at 0 K, with the film strained to the substrate. Indices are on the axes of each space group's standard setting. Each crystal was relaxed beforehand in r²SCAN+rVV10 in VASP. The learned potential PET-MAD ranked its faces and endings, and with D3 chose the arrangement, and but for magnetic metals and some other magnets set the film's thinning and inner displacements and each slab's far face, which DFT holds as they are. r²SCAN+rVV10 in our DFT code (PAW, 480 eV, dipole correction) relaxed up to 6 Å on each side of the interface, and the same atoms of each slab alone, for up to three pairs of endings. The values are those of the pair with the highest work of separation less the cost of its two cuts, which is the potential's less what the bare slabs gain in DFT. Band edges are those of the unstrained bulk crystals in HSE06, plus any spin–orbit shift, lined up by the atoms' potentials in each slab's middle, and followed to the interface along any field there. The spin–orbit shifts of GeTe are HSE06's own, on that build. They're how far the whole zone's edges move, against the mean potential, when the coupling is turned on.", "check_against_measurements": {"summary": "The barriers were compared with published measurements on 249 pairs, whatever face was measured and with a pair's two barriers related by its measured gap, and were 0.45 eV off for electrons and 0.53 for holes (root mean square), with the largest misses on wide gaps. Their differences between two substrates under one metal beat predicting none, though for electrons only narrowly without the gaps of over 5 eV, but those between two metals on one substrate didn't: they were 0.44 eV off against 0.38, though 70% of those measured at 0.2 eV or more had the right sign. The works were compared with those of 62 pairs, mostly from liquid drops on ceramics or glass and then raised by 28% (the median by which the solid metals' calculated surface energies exceed their liquids' measured surface tensions), and were 0.76 J/m² too high on average, most of all on nitrides, SiC and diamond, and their differences were worse than predicting none (1.04 against 0.54 J/m²). The dipole is unchecked. Where two metals' barriers were calculated to differ by 0.65 eV or more, the measured difference was typically a third of that, so a ranking of metals is the calculation's, and may not hold in real contacts. The 25 electron barriers that were calculated at 0.6 eV or less, with 1.5 eV or more for holes, were 0.5 eV too low on average. About a fifth of the library was added after this comparison: most of its magnets, ordered alloys and semimetals, every crystal of over 24 atoms, and those with Pr, Nd or a noble gas. Eleven electron barriers with those metals, seven of them Cr's, were then 0.77 eV off, or 0.43 without Cr on BN, which was 2.2 eV too low. Three more were stopped unfinished.", "properties": {"electron barrier": {"bar": "missed, with an error in a change of substrate of 0.63 eV, against a bar of 0.40 and 1.31 for predicting no change", "least_change_taken_as_resolved": "0.65 eV"}, "hole barrier": {"bar": "missed, with an error in a change of substrate of 0.80 eV, against a bar of 0.40 and 1.71 for predicting no change", "least_change_taken_as_resolved": "0.8 eV"}}, "failed": {"a barrier's change between two metals on one substrate": "an error of 0.44 eV, against a bar of 0.40 and 0.38 for predicting no change", "work of separation": "an error in a change of 1.04 J/m², against a bar of 0.45 and 0.54 for predicting no change"}}, "known_limit": "Against measurements of liquid metals on crystals with a gap, this method's works of separation did worse than predicting no change. They are those of ideal, clean faces, and can be many times the measured ones, above all on diamond, SiC and nitrides. Our DFT code often warns that a k-mesh, which is shifted off Γ, lacks the crystal's symmetry. For 107 bulk crystals with that warning, the HSE06 gaps were within 0.1 eV of VASP's. Its effect on the slabs is untested.", "warnings": ["Nothing tests how far the two crystals would react in time, or whether this interface could be grown. Other faces, endings or oxygen contents can give very different values."], "caution": "Some of these results are doubtful; see the notes after them.", "substrate": {"formula": "GeTe", "space_group": "R3m", "lattice_lengths_A": [4.177, 4.177, 10.751], "face": "(11-20)", "cells_in_the_ending": 1, "outer_planes_before_relaxing": "GeTe, GeTe at 2.1 Å", "on_the_relaxed_bare_face": "each element's outermost atom lies at a depth of 0.0 Å for Te and 0.2 Å for Ge", "hse06_gap_eV": 0.6, "r2scan_rvv10_gap_without_spin_orbit_coupling_eV": 0.55, "spin_orbit_coupling_included": true, "bare_ionisation_energy_eV": 4.65, "bare_electron_affinity_eV": 4.05}, "film": {"formula": "ThN", "space_group": "Fm-3m", "lattice_lengths_A": [5.16, 5.16, 5.16], "face": "(100)", "cells_in_the_ending": 1, "outer_planes_before_relaxing": "ThN, ThN at 2.6 Å", "on_the_relaxed_bare_face": "each element's outermost atom lies at a depth of 0.0 Å for Th and 0.0 Å for N", "note": "The lattice lengths are the unstrained crystal's, and the bare levels the strained film's.", "bare_work_function_eV": 2.62}, "fit": "6 cells of ThN(100) on 3 of GeTe(11-20), with [011] along [1-100], in 77.8 Å² and 126 atoms; the film is strained by −0.9% and −1.8% in the plane and +1.2% along its normal", "values": {"electron_barrier_eV": 0.52, "hole_barrier_eV": 0.08, "work_of_separation_J_per_m2": 1.75, "shortest_distance_across_A": 2.09, "interface_dipole_eV": -1.95}, "standard_errors": {}, "definitions": {"electron_barrier_eV": "The substrate's conduction edge less the Fermi level.", "hole_barrier_eV": "The Fermi level less the substrate's valence edge.", "work_of_separation_J_per_m2": "The energy to part the interface into two relaxed slabs, with the film still strained.", "shortest_distance_across_A": "The shortest distance between an atom of the substrate and one of the film.", "interface_dipole_eV": "How far joining raises the film's levels against the substrate's, from where a common vacuum level puts them."}, "search": ["the learned potential PET-MAD, with D3's dispersion, relaxed 32 placings, and has a work of separation of 1.62 J/m² for this one", "GeTe ends, before relaxing and in one cell of its face, in GeTe, GeTe at 2.1 Å", "ThN ends, before relaxing and in one cell of its face, in ThN, ThN at 2.6 Å"], "other_endings": [], "bonding": "shortest distance across 2.09 Å (N–Ge, the film's atom first); contacts within 1.17 times their covalent radii and 0.7 Å of both atoms' shortest: N–Ge 1.3 per nm² at 2.09 Å, Th–Ge 3.9 per nm² at 3.04–3.38 Å, Th–Te 10.3 per nm² at 3.23–3.65 Å", "structure": {"cell_A": [[-4.039, 6.002, 0.0], [-8.92, -6.002, 0.0], [0.0, 0.0, 48.0]], "symbols": "Ge Te Ge Te Ge Te Ge Te Ge Te Ge Te Ge Te Ge Te Ge Te Ge Te Ge Te Ge Te Ge Te Ge Te Ge Te Ge Te Ge Te Ge Te Ge Te Ge Te Ge Te Ge Te Ge Te Ge Te Ge Te Ge Te Ge Te Ge Te Ge Te Ge Te Ge Te Ge Te Ge Te Th N Th N Th N Th N Th N Th N Th N Th N Th N Th N Th N Th N Th N Th N Th N Th N Th N Th N Th N Th N Th N Th N Th N Th N Th N Th N Th N Th N Th N Th N", "substrate_atoms": 66, "positions_from_the_learned_potential_A": [[-0.3, 0.07, 7.22], [-4.53, 2.76, 6.95], [-6.56, 2.94, 8.83], [-2.52, -0.22, 9.02], [-0.09, 0.08, 11.29], [-4.5, 2.79, 11.22], [-6.36, 2.99, 13.28], [-2.47, -0.21, 13.28], [-4.06, 5.99, 15.37], [-4.49, 2.79, 15.37], [-6.36, 2.99, 17.46], [-2.47, -0.21, 17.46], [-4.06, 5.99, 19.54], [-4.49, 2.79, 19.54], [-6.36, 2.99, 21.63], [-2.47, -0.21, 21.63], [-0.25, -0.06, 23.91], [-4.52, 2.77, 23.81], [-6.56, 3.07, 25.8], [-2.49, -0.21, 25.79], [-11.96, 0.1, 28.43], [-4.7, 2.93, 27.93], [-8.94, 0.07, 7.22], [-9.13, -3.24, 6.95], [-2.24, 2.94, 8.83], [-11.16, -0.22, 9.02], [-8.73, 0.08, 11.29], [-9.1, -3.21, 11.22], [-2.04, 2.99, 13.28], [-11.11, -0.21, 13.28], [-8.66, -0.01, 15.37], [-9.09, -3.21, 15.37], [-2.04, 2.99, 17.46], [-11.11, -0.21, 17.46], [-8.66, -0.01, 19.54], [-9.09, -3.21, 19.54], [-2.04, 2.99, 21.63], [-11.11, -0.21, 21.63], [-8.77, -0.01, 23.64], [-9.14, -3.24, 23.81], [-2.26, 2.95, 25.71], [-11.14, -0.3, 25.84], [-7.3, -0.33, 28.98], [-9.28, -3.68, 27.97], [-4.62, 0.07, 7.22], [-8.85, 2.76, 6.95], [-6.84, -3.07, 8.83], [-6.84, -0.22, 9.02], [-4.41, 0.08, 11.29], [-4.78, -3.21, 11.22], [-6.64, -3.01, 13.28], [-6.79, -0.21, 13.28], [-4.34, -0.01, 15.37], [-8.81, 2.79, 15.37], [-6.64, -3.01, 17.46], [-6.79, -0.21, 17.46], [-4.34, -0.01, 19.54], [-4.77, -3.21, 19.54], [-6.64, -3.01, 21.63], [-6.79, -0.21, 21.63], [-4.41, -0.06, 23.82], [-4.79, -3.2, 23.76], [-6.61, -3.0, 25.89], [-6.71, -0.23, 25.86], [-4.9, 0.2, 27.94], [-4.99, -3.24, 28.22], [-9.68, 0.16, 41.05], [-5.17, -3.33, 40.97], [-5.17, -3.34, 38.5], [-9.68, 0.17, 38.65], [-9.69, 0.17, 35.98], [-5.17, -3.33, 35.98], [-5.16, -3.35, 33.46], [-9.69, 0.16, 33.3], [-9.7, 0.23, 30.69], [-5.19, -3.39, 31.17], [-6.71, 2.16, 41.05], [-2.19, -1.33, 40.97], [-2.19, -1.34, 38.5], [-6.71, 2.17, 38.65], [-6.71, 2.17, 35.98], [-2.2, -1.33, 35.98], [-2.19, -1.35, 33.43], [-6.69, 2.17, 33.28], [-6.62, 2.16, 30.61], [-2.18, -1.28, 30.97], [-3.73, 4.16, 41.05], [-8.14, -5.33, 40.97], [-8.14, -5.34, 38.5], [-3.74, 4.17, 38.65], [-3.74, 4.17, 35.98], [-8.14, -5.33, 35.98], [-8.15, -5.32, 33.44], [-3.74, 4.18, 33.31], [-3.74, 4.18, 30.76], [-8.24, -5.28, 31.06], [-7.66, -2.84, 41.05], [-7.19, -0.33, 40.97], [-7.19, -0.34, 38.5], [-7.66, -2.83, 38.65], [-7.67, -2.83, 35.98], [-7.19, -0.33, 35.98], [-7.19, -0.34, 33.43], [-7.68, -2.82, 33.31], [-7.65, -2.87, 30.62], [-7.12, -0.33, 31.08], [-4.69, -0.84, 41.05], [-4.21, 1.67, 40.97], [-4.21, 1.66, 38.5], [-4.69, -0.83, 38.65], [-4.69, -0.83, 35.98], [-4.22, 1.67, 35.98], [-4.22, 1.65, 33.43], [-4.68, -0.84, 33.32], [-4.68, -0.95, 30.75], [-4.18, 1.63, 31.06], [-1.71, 1.16, 41.05], [-10.16, -2.33, 40.97], [-10.16, -2.34, 38.5], [-1.72, 1.17, 38.65], [-1.72, 1.17, 35.98], [-10.16, -2.33, 35.98], [-10.16, -2.33, 33.42], [-1.73, 1.17, 33.26], [-1.74, 1.15, 30.71], [-10.22, -2.27, 31.03]], "relaxed_positions_A": [[-0.3, 0.07, 7.22], [-4.53, 2.76, 6.95], [-6.56, 2.94, 8.83], [-2.52, -0.22, 9.02], [-0.09, 0.08, 11.29], [-4.5, 2.79, 11.22], [-6.36, 2.99, 13.28], [-2.47, -0.21, 13.28], [-4.06, 5.99, 15.37], [-4.49, 2.79, 15.37], [-6.36, 2.99, 17.46], [-2.47, -0.21, 17.46], [-4.06, 5.99, 19.54], [-4.49, 2.79, 19.54], [-6.36, 2.99, 21.63], [-2.47, -0.21, 21.63], [-0.24, -0.05, 23.86], [-4.51, 2.77, 23.77], [-6.53, 3.08, 25.74], [-2.49, -0.19, 25.78], [-12.08, 0.03, 28.26], [-4.74, 2.92, 27.88], [-8.94, 0.07, 7.22], [-9.13, -3.24, 6.95], [-2.24, 2.94, 8.83], [-11.16, -0.22, 9.02], [-8.73, 0.08, 11.29], [-9.1, -3.21, 11.22], [-2.04, 2.99, 13.28], [-11.11, -0.21, 13.28], [-8.66, -0.01, 15.37], [-9.09, -3.21, 15.37], [-2.04, 2.99, 17.46], [-11.11, -0.21, 17.46], [-8.66, -0.01, 19.54], [-9.09, -3.21, 19.54], [-2.04, 2.99, 21.63], [-11.11, -0.21, 21.63], [-8.8, 0.01, 23.55], [-9.14, -3.23, 23.75], [-2.21, 2.91, 25.68], [-11.13, -0.3, 25.78], [-7.36, -0.29, 28.97], [-9.21, -3.63, 27.91], [-4.62, 0.07, 7.22], [-8.85, 2.76, 6.95], [-6.84, -3.07, 8.83], [-6.84, -0.22, 9.02], [-4.41, 0.08, 11.29], [-4.78, -3.21, 11.22], [-6.64, -3.01, 13.28], [-6.79, -0.21, 13.28], [-4.34, -0.01, 15.37], [-8.81, 2.79, 15.37], [-6.64, -3.01, 17.46], [-6.79, -0.21, 17.46], [-4.34, -0.01, 19.54], [-4.77, -3.21, 19.54], [-6.64, -3.01, 21.63], [-6.79, -0.21, 21.63], [-4.41, -0.05, 23.81], [-4.78, -3.23, 23.73], [-6.62, -3.0, 25.89], [-6.74, -0.22, 25.83], [-5.02, 0.21, 27.88], [-5.06, -3.2, 28.17], [-9.68, 0.16, 41.07], [-5.17, -3.33, 40.99], [-5.17, -3.34, 38.53], [-9.69, 0.17, 38.67], [-9.69, 0.17, 36.0], [-5.17, -3.33, 36.0], [-5.17, -3.34, 33.47], [-9.7, 0.16, 33.19], [-9.72, 0.22, 30.67], [-5.14, -3.37, 31.2], [-6.71, 2.16, 41.07], [-2.2, -1.33, 40.99], [-2.2, -1.34, 38.53], [-6.71, 2.17, 38.67], [-6.72, 2.17, 36.0], [-2.2, -1.33, 36.0], [-2.19, -1.33, 33.44], [-6.69, 2.17, 33.18], [-6.69, 2.19, 30.64], [-2.2, -1.28, 31.03], [-3.74, 4.16, 41.07], [-8.14, -5.33, 40.99], [-8.14, -5.34, 38.53], [-3.74, 4.17, 38.67], [-3.74, 4.17, 36.0], [-8.15, -5.33, 36.0], [-8.16, -5.32, 33.45], [-3.75, 4.18, 33.17], [-3.74, 4.19, 30.69], [-8.23, -5.3, 31.08], [-7.66, -2.84, 41.07], [-7.19, -0.33, 40.99], [-7.19, -0.34, 38.53], [-7.67, -2.83, 38.67], [-7.67, -2.83, 36.0], [-7.19, -0.33, 36.0], [-7.19, -0.33, 33.41], [-7.68, -2.83, 33.19], [-7.67, -2.85, 30.65], [-7.13, -0.32, 31.05], [-4.69, -0.84, 41.07], [-4.22, 1.67, 40.99], [-4.22, 1.67, 38.53], [-4.69, -0.83, 38.67], [-4.7, -0.83, 36.0], [-4.22, 1.67, 36.0], [-4.22, 1.67, 33.43], [-4.68, -0.83, 33.22], [-4.69, -0.91, 30.7], [-4.18, 1.6, 31.06], [-1.72, 1.16, 41.07], [-10.16, -2.33, 40.99], [-10.16, -2.34, 38.53], [-1.72, 1.17, 38.67], [-1.72, 1.17, 36.0], [-10.17, -2.33, 36.0], [-10.17, -2.33, 33.43], [-1.73, 1.17, 33.15], [-1.74, 1.18, 30.66], [-10.22, -2.29, 31.06]], "largest_force_eV_per_A": 0.014}, "notes_on_the_results": {"warnings": ["The joined cell has rearranged, moving an atom of Ge in GeTe by 1.7 Å, and another search could end elsewhere.", "The crystals have begun to react or mix, and the values include that. These atoms have lost at least half of their shortest bonds to their own crystal, and are bonded to the other: 1 Ge of GeTe (from Te to N).", "The comparison with measurements had no search of the whole zone, and took every spin–orbit shift from r²SCAN, so it doesn't test how the edges of GeTe are found here."]}, "run_times": ["structure search with the learned potential PET-MAD and D3 (126 atoms): 231 s on 16 vCPUs (AMD EPYC).", "r²SCAN+rVV10 potentials and edges of a bulk crystal in our DFT code (2 atoms): 11 s on 16 vCPUs (AMD EPYC).", "HSE06 band edges of a bulk crystal in our DFT code (2 atoms): 11 s on 16 vCPUs (AMD EPYC).", "r²SCAN+rVV10 relaxation of a slab in our DFT code, 2 runs (60 to 126 atoms): 336 to 2,836 s each on 16 vCPUs (AMD EPYC, Intel Xeon).", "r²SCAN+rVV10 single point of a slab in our DFT code (126 atoms): 897 s on 60 vCPUs (AMD EPYC).", "r²SCAN+rVV10 relaxation of a slab in our DFT code (66 atoms): 88 s on 16 vCPUs (AMD EPYC).", "r²SCAN+rVV10 single point of a slab in our DFT code (66 atoms): 152 s on 16 vCPUs (AMD EPYC).", "r²SCAN+rVV10 single point of a slab in our DFT code (60 atoms): 952 s on 16 vCPUs (Intel Xeon).", "HSE06 band edges of GeTe, at listed points and over the zone, in our DFT code (2 atoms): 11 s on 16 vCPUs (AMD EPYC).", "HSE06 band edges of GeTe over the zone, without and with spin–orbit coupling, each started from r²SCAN, in our DFT code (2 atoms): 110 s on 16 vCPUs (Intel Xeon)."]}